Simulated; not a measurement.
{"formula": "La6FeCl11", "space_group": "C2/m", "property": "Bader charges", "method": {"name": "r²SCAN+rVV10, with Bader's analysis of the density", "program": "our DFT code", "known_error": "In our tests on over 100 crystals, our DFT code's and VASP's mean charges of an element differed by 0.01 e in the median, and by about 0.3 e at most, in perchlorates, where our DFT code's match a calculation with all the electrons."}, "notes": ["Sites are numbered by element in the order of the structure's list, and are given only where an element's atoms differ by 0.05 e or more.", "A Bader charge is not an oxidation state: in a salt it's usually smaller, and in an alloy it also counts how the atoms share the space.", "Our own script averages the atoms' charges, and gives any maximum of the density on a bond between two like atoms of a non-metal or metalloid to those atoms.", "The remaining notes are on the crystal's structure and ground state.", "Without a U, the gap in r²SCAN+rVV10 of a compound with moments on an open d shell can be several times too narrow.", "r²SCAN+rVV10 can choose the wrong magnetic order, or give one to a crystal that really has none."], "caution": "Some of these results are doubtful; see the notes after them.", "structure": {"cell": {"a": 10.4, "b": 12.881, "c": 7.407, "beta": 95.76}, "sites": [["La", "4i", 0.1825, 0, 0.2252], ["La", "8j", 0.1418, 0.1541, 0.7685], ["Fe", "2a", 0, 0, 0], ["Cl", "2c", 0, 0, 0.5], ["Cl", "4i", 0.3118, 0, 0.6291], ["Cl", "8j", 0.1223, 0.2187, 0.3598], ["Cl", "8j", 0.1499, 0.3564, 0.9408]], "relaxed_in": "r²SCAN+rVV10", "starting_structure": "a guess, made by putting other elements into another crystal's structure, and relaxing or resizing it with learned potentials"}, "values": {"mean_charges_e": null}, "ground_state": {"method": "r²SCAN+rVV10", "program": "our DFT code", "energy_above_hull_meV_per_atom": 0, "magnetic_order": "antiferromagnetic"}, "notes_on_the_results": {"notes": ["A run for this analysis departs from the ground state's: a moment differs by 1.43 μB. So one of the two isn't converged, or they are in different states. For that reason its figures, which follow, don't count as the crystal's values.", "Bader charges, in e, as each element's mean: La +1.69, Fe −1.77 and Cl −0.76.", "Where an element's atoms differ, their charges by site are: La1 +1.47, La2 +1.80, Cl1 −0.81, Cl2 −0.75, Cl3 −0.77 and Cl4 −0.74.", "The atoms' regions have mean volumes, in Å³, of: La 22.6, Fe 28.4 and Cl 29.0. They leave out 2% of the cell, where the density is under 0.001 electrons per bohr³."]}, "run_times": {"this_property": ["Our DFT code, r²SCAN+rVV10 single point with Bader charges (36 atoms, 45 k-points, spin-polarised): 5.0 min on 16 vCPUs (Intel Xeon)."]}}